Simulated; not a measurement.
{"formula": "Y4AgZn3", "space_group": "P4/mmm", "property": "plasma frequency and Fermi velocity", "method": {"name": "r²SCAN", "program": "The DFT code and BoltzTraP2 26.3.1", "known_error": "In our tests on 28 metals, its plasma frequencies missed the measured ones by 13% in the median and were mostly too high, most of all in the magnets Fe and FeSn, at 1.7 and 2.6 times the measured."}, "notes": ["BoltzTraP2 interpolated the bands from 735 irreducible k-points. The sums over the Fermi surface are at 300 K, without spin–orbit coupling. The plasma frequency is Drude's, unscreened. All electrons are taken to have one mean free path λ, which isn't calculated. Correlations that make electrons heavier are left out."], "structure": {"cell": {"a": 3.574, "c": 14.354}, "sites": [["Y", "2g", 0, 0, 0.1295], ["Y", "2g", 0, 0, 0.3764], ["Ag", "1c", 0.5, 0.5, 0], ["Zn", "1d", 0.5, 0.5, 0.5], ["Zn", "2h", 0.5, 0.5, 0.2539]], "relaxed_in": "r²SCAN", "starting_structure": "a guess, made by putting other elements into a known structure and scaling its cell"}, "values": {"plasma_frequency_eV": 3.62, "rms_fermi_velocity_1e5_m_per_s": 3.69, "resistivity_times_mean_free_path_1e-16_ohm_m2": 15.0, "lowest_plasma_frequency_eV": 3.29, "highest_plasma_frequency_eV": 3.78, "resistivity_times_mean_free_path_along_best_axis_1e-16_ohm_m2": 14.1, "resistivity_times_mean_free_path_along_worst_axis_1e-16_ohm_m2": 17.3}, "ground_state": {"method": "r²SCAN", "program": "dft", "energy_above_hull_meV_per_atom": 0, "magnetic_order": "none"}, "notes_on_the_results": {"notes": ["The plasma frequency is 3.78 eV in the ab plane and 3.29 along c, with a root mean square of 3.62. On their own k-mesh, these sums have 0.85 states per eV and atom at the Fermi level.", "The resistivity times λ is 14.1 × 10⁻¹⁶ Ω m² in the ab plane and 17.3 along c, with a harmonic mean of 15.0."]}, "run_times": {"this_property": ["r²SCAN single point with band energies, 2 runs (8 atoms, 256 k-points): 21 s (bands at 128 k-points) and 22 s (bands at 56 k-points) on 4 vCPUs (Intel Xeon).", "r²SCAN single point with band energies, 5 runs (8 atoms, 256 k-points): from 4 s (bands at 300 k-points) to 8 s (bands at 735 k-points) on 16 vCPUs (AMD EPYC), summing to 31 s.", "BoltzTraP2, band interpolation and Boltzmann transport, 4 runs (8 atoms): from 4 s (9 bands, 56 irreducible k-points) to 8 s (8 bands, 735 irreducible k-points) on 4 vCPUs (Intel Xeon), summing to 23 s.", "Together these used 13 vCPU-minutes."]}}